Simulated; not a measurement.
{"formula": "LaRu2IrB2", "space_group": "Cmmm", "property": "plasma frequency and Fermi velocity", "method": {"name": "r²SCAN", "program": "The DFT code and BoltzTraP2 26.3.1", "known_error": "In our tests on 28 metals, its plasma frequencies missed the measured ones by 13% in the median and were mostly too high, most of all in the magnets Fe and FeSn, at 1.7 and 2.6 times the measured."}, "notes": ["BoltzTraP2 interpolated the bands from 1044 irreducible k-points. The sums over the Fermi surface are at 300 K, without spin–orbit coupling. The plasma frequency is Drude's, unscreened. All electrons are taken to have one mean free path λ, which isn't calculated. Correlations that make electrons heavier are left out."], "values": {"plasma_frequency_eV": 4.39, "rms_fermi_velocity_1e5_m_per_s": 4.38, "resistivity_times_mean_free_path_1e-16_ohm_m2": 12.7, "lowest_plasma_frequency_eV": 3.64, "highest_plasma_frequency_eV": 5.59, "resistivity_times_mean_free_path_along_best_axis_1e-16_ohm_m2": 8.37, "resistivity_times_mean_free_path_along_worst_axis_1e-16_ohm_m2": 17.2}, "structure": {"cell": {"a": 5.654, "b": 9.637, "c": 2.999}, "sites": [["La", "2a", 0, 0, 0], ["Ir", "2c", 0.5, 0, 0.5], ["Ru", "4f", 0.25, 0.25, 0.5], ["B", "4i", 0, 0.3294, 0]], "relaxed_in": "r²SCAN", "starting_structure": "a guess, made by putting other elements into a structure that a learned potential had relaxed, and scaling its cell"}, "ground_state": {"method": "r²SCAN", "program": "dft", "energy_above_hull_meV_per_atom": 41, "magnetic_order": "none"}, "notes_on_the_results": {"notes": ["The plasma frequency is 5.59 eV along c, 3.65 along a and 3.64 along b, with a root mean square of 4.39. On their own k-mesh, these sums have 0.52 states per eV and atom at the Fermi level.", "The resistivity times λ is 8.37 × 10⁻¹⁶ Ω m² along c, 16.9 along b and 17.2 along a, with a harmonic mean of 12.7."]}, "run_times": {"this_property": ["r²SCAN single point with band energies, 3 runs (6 atoms, 528 k-points): from 14 s (bands at 160 k-points) to 19 s (bands at 320 k-points) on 4 vCPUs (AMD EPYC), summing to 47 s.", "r²SCAN single point with band energies, 2 runs (6 atoms, 528 k-points): 7 s (bands at 413 k-points) and 9 s (bands at 1,044 k-points) on 16 vCPUs (AMD EPYC).", "BoltzTraP2, band interpolation and Boltzmann transport, 3 runs (6 atoms, 6 bands): from 6 s (160 irreducible k-points) to 16 s (1,044 irreducible k-points) on 4 vCPUs (AMD EPYC), summing to 33 s.", "Together these used 9.6 vCPU-minutes."]}}